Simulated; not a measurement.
{"formula": "CsGd(NH2)4", "space_group": "Cc", "property": "magnetic ground state among collinear orders", "method": {"name": "r²SCAN", "program": "dft", "known_error": "On compounds whose moments are Gd's in our tests, it told rightly whether a magnet has a net moment or is an antiferromagnet in 74 of 88, and gave a net moment to 14 of the 68 antiferromagnets. Its competing phases and elements may have used any of our builds. Put on one zero, their energies agreed within 0.13 meV per atom in nine of ten, but about one magnetic run in fifty ended in another state."}, "notes": ["The moments are spins alone, and a site's is that within a sphere whose radius is about 0.4 of its atom's shortest bond.", "The gap in r²SCAN is typically 20 to 30% too narrow, by our tests."], "caution": "Some of these results are doubtful; see the notes after them.", "structure": {"cell": {"a": 7.285, "b": 18.027, "c": 5.877, "beta": 112.59}, "sites": [["Cs", "4a", 0, 0.1918, 0], ["Gd", "4a", -0.0117, 0.4342, 1.0014], ["N", "4a", 0.2115, 0.3469, 0.9339], ["N", "4a", 0.1839, 0.4585, 0.4331], ["N", "4a", 0.29, 0.0408, 0.071], ["N", "4a", 0.2915, 0.1586, 0.5885], ["H", "4a", 0.1809, 0.3135, 0.784], ["H", "4a", 0.1531, 0.0173, 1.0233], ["H", "4a", 0.1438, 0.1594, 0.5559], ["H", "4a", 0.1854, 0.4246, 0.573], ["H", "4a", 0.2813, 0.0726, 0.9234], ["H", "4a", 0.3378, 0.374, 0.9455], ["H", "4a", 0.3257, 0.4776, 0.4851], ["H", "4a", 0.3566, 0.181, 0.7608]], "relaxed_in": "r²SCAN", "starting_structure": "a guess, made by putting other elements into another crystal's structure, and relaxing or resizing it with learned potentials"}, "values": {"magnetic_order": "antiferromagnetic", "kind_of_order_is_decided_in_this_method": true, "net_moment_μB_per_formula_unit": 0.0, "site_moments_μB": {"Gd": [6.89, -6.89]}, "list_of_orders": [{"order": "spins opposed in all of the Gd–Gd pairs at 3.78 Å, none at 7.13 Å and half at 7.60 Å", "energy_meV_per_magnetic_atom": -1.5}, {"order": "the ground state's order (spins opposed in all of the Gd–Gd pairs at 3.78 Å, all at 7.13 Å and all at 7.60 Å)", "energy_meV_per_magnetic_atom": -1.5}, {"order": "spins opposed in all of the Gd–Gd pairs at 3.78 Å, all at 7.13 Å and none at 7.60 Å", "energy_meV_per_magnetic_atom": -1.5}, {"order": "spins opposed in half of the Gd–Gd pairs at 3.78 Å, half at 7.13 Å and none at 7.60 Å", "energy_meV_per_magnetic_atom": -0.7}, {"order": "parallel spins", "energy_meV_per_magnetic_atom": 0}]}, "ground_state": {"method": "r²SCAN", "program": "dft", "energy_above_hull_meV_per_atom": 0}, "notes_on_the_results": {"notes": ["By their coarse meshes of k-points, the list's energies can be several meV off.", "Spins are opposed in all of the Gd–Gd pairs at 3.78 Å. The spins form alternating (001) layers, 2.7 Å apart.", "This is the lowest state found from nine collinear starts. The list's distances and energies, per Gd, are from rougher runs with fewer k-points, on the structure relaxed from parallel spins. With the full k-points, and relaxed only where that promised a gain, this state lies 1.5 meV per Gd below parallel spins. Relaxing this order promised next to no gain, so its structure is the one to which the parallel start relaxed. The list leaves out further states, from −0.7 up."]}}